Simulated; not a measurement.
{"series": "Al clusters on bare monoclinic HfO₂(-111)", "what_changes": "the number of atoms", "about": "These values are gathered from the members' own records, and the series may have further members that aren't given here. A pair of members is compared in the methods that have both. The methods disagree on it if two put it in opposite orders, each by more than any stated margin, and it's otherwise too close to tell if one is within that margin. Signs are counted likewise. A percentage is null where the mean size is within the margin. Agreement between methods doesn't show that they're right.", "quantities": [{"quantity": "heaped less flat, for the whole cluster (positive if flat is lower), in eV", "methods_and_checks": ["Slab DFT in our DFT code, on the lowest flat and heaped clusters that a search with learned potentials and DFT found. Each semilocal method relaxed those, and any hybrid's or VASP's values are single points. A positive binding is a gain. One that breaks or much stretches a bond of the slab counts as reacted, and is used only where no other was found, or where most clusters react. A cluster is heaped if an atom sits on top of others, or stands over 1.2 Å above one and clearly further from the slab, so an upright one counts. Any other is called flat, and can be tilted, puckered or even three-dimensional. Either may be a saddle. This method missed our own marks against measurements. In r²SCAN+rVV10, dimers' binding on metals had a median error of 47% (0.09 eV; always guessing the measured median gives 34%), too strong in 6 of 14, with the right sign in 10 of 11 changes over 0.1 eV. Lone atoms' binding, nearly all on metals, had a median error of 26% (0.53 eV; always guessing the measured median gives 15%), too strong in 21 of 26, with the right sign in 48 of 62 changes over 0.1 eV. Whether the flat cluster of six is the lower gave the observed wetting in 50 of 59 pairs, and wrongly said 'wets' in 9 and 'does not wet' in 0, while guessing that metals alone are wetted gets 50. No nitride, silica or passivated face was among these. The search can miss a form's lowest cluster, and the slab, its mesh or a sheet's cell can be too small. A search of twice the effort from another seed, on 25 random pairs whose surface mostly stays intact, ended over 0.1 eV lower for 8 of 129 structures and as much higher for 1 (by at most 1.2 eV, or 11% of that one's binding against free atoms). It found 6 forms that the first hadn't, and missed 3. With a denser mesh (and a metal one layer thicker) or a wider sheet, the binding per atom of 12 clusters of four against free atoms moved by at most 0.09 eV (2%). Heaped less flat moved by at most 0.11 eV (10% of its mean size), but for one case whose new search missed the lowest heap, by 2.0 eV."], "members": [{"member": "2 atoms", "note": "Its own record lists doubts.", "r²SCAN+rVV10": 0.91, "PBEsol": 0.93, "rev-vdW-DF2": 0.67, "HSE06+D3(BJ)": 0.82}, {"member": "3 atoms", "note": "Its own record lists doubts.", "r²SCAN+rVV10": 0.39, "PBEsol": 0.28, "rev-vdW-DF2": 0.32}, {"member": "4 atoms", "note": "Its own record lists doubts.", "r²SCAN+rVV10": 0.22, "PBEsol": 0.29, "rev-vdW-DF2": 0.45, "HSE06+D3(BJ)": 0.26}, {"member": "5 atoms", "note": "Its flat form's atoms differ in height by 1.1 Å, so that form isn't a level layer. Its own record lists doubts.", "r²SCAN+rVV10": -0.34, "PBEsol": -0.47, "rev-vdW-DF2": -0.24}, {"member": "6 atoms", "note": "Its flat form's atoms differ in height by 1.1 Å, so that form isn't a level layer. Its own record lists doubts.", "r²SCAN+rVV10": -0.34, "PBEsol": -0.43, "rev-vdW-DF2": -0.44, "HSE06+D3(BJ)": -0.31}], "agreement": {"margin": 0.05, "all methods": {"on_each_member's_sign": {"agree": 5, "disagree": 0}, "on_each_pair's_order": {"agree": 8, "disagree": 1, "too_close_to_tell": 1}}, "PBEsol against r²SCAN+rVV10": {"on_each_member's_sign": {"agree": 5, "disagree": 0}, "on_each_pair's_order": {"agree": 8, "disagree": 0, "too_close_to_tell": 2}, "mean_difference": -0.048, "mean_absolute_difference_as_percent_of_the_mean_size": 19.1, "mean_absolute_difference_in_changes_between_members_as_percent_of_their_mean_size": 16.4}, "rev-vdW-DF2 against r²SCAN+rVV10": {"on_each_member's_sign": {"agree": 5, "disagree": 0}, "on_each_pair's_order": {"agree": 8, "disagree": 1, "too_close_to_tell": 1}, "mean_difference": -0.016, "mean_absolute_difference_as_percent_of_the_mean_size": 33.6, "mean_absolute_difference_in_changes_between_members_as_percent_of_their_mean_size": 35.3}, "HSE06+D3(BJ) against r²SCAN+rVV10": {"on_each_member's_sign": {"agree": 3, "disagree": 0}, "on_each_pair's_order": {"agree": 3, "disagree": 0}, "mean_difference": -0.00667, "mean_absolute_difference_as_percent_of_the_mean_size": 10.9, "mean_absolute_difference_in_changes_between_members_as_percent_of_their_mean_size": 10.4}}}, {"quantity": "binding of the last atom, against a lone adatom, in eV", "methods_and_checks": ["Slab DFT in our DFT code, on the lowest flat and heaped clusters that a search with learned potentials and DFT found. Each semilocal method relaxed those, and any hybrid's or VASP's values are single points. A positive binding is a gain. One that breaks or much stretches a bond of the slab counts as reacted, and is used only where no other was found, or where most clusters react. A cluster is heaped if an atom sits on top of others, or stands over 1.2 Å above one and clearly further from the slab, so an upright one counts. Any other is called flat, and can be tilted, puckered or even three-dimensional. Either may be a saddle. This method missed our own marks against measurements. In r²SCAN+rVV10, dimers' binding on metals had a median error of 47% (0.09 eV; always guessing the measured median gives 34%), too strong in 6 of 14, with the right sign in 10 of 11 changes over 0.1 eV. Lone atoms' binding, nearly all on metals, had a median error of 26% (0.53 eV; always guessing the measured median gives 15%), too strong in 21 of 26, with the right sign in 48 of 62 changes over 0.1 eV. Whether the flat cluster of six is the lower gave the observed wetting in 50 of 59 pairs, and wrongly said 'wets' in 9 and 'does not wet' in 0, while guessing that metals alone are wetted gets 50. No nitride, silica or passivated face was among these. The search can miss a form's lowest cluster, and the slab, its mesh or a sheet's cell can be too small. A search of twice the effort from another seed, on 25 random pairs whose surface mostly stays intact, ended over 0.1 eV lower for 8 of 129 structures and as much higher for 1 (by at most 1.2 eV, or 11% of that one's binding against free atoms). It found 6 forms that the first hadn't, and missed 3. With a denser mesh (and a metal one layer thicker) or a wider sheet, the binding per atom of 12 clusters of four against free atoms moved by at most 0.09 eV (2%). Heaped less flat moved by at most 0.11 eV (10% of its mean size), but for one case whose new search missed the lowest heap, by 2.0 eV."], "members": [{"member": "2 atoms", "note": "Its own record lists doubts.", "r²SCAN+rVV10": 0.22, "PBEsol": 0.35, "rev-vdW-DF2": 0.17, "HSE06+D3(BJ)": 0.3}, {"member": "3 atoms", "note": "Its own record lists doubts.", "r²SCAN+rVV10": 0.74, "PBEsol": 0.71, "rev-vdW-DF2": 0.72}, {"member": "4 atoms", "note": "Its own record lists doubts.", "r²SCAN+rVV10": 0.83, "PBEsol": 0.95, "rev-vdW-DF2": 0.89}, {"member": "5 atoms", "note": "Its flat form's atoms differ in height by 1.1 Å, so that form isn't a level layer. Its own record lists doubts.", "r²SCAN+rVV10": 0.92, "PBEsol": 0.93, "rev-vdW-DF2": 0.69}, {"member": "6 atoms", "note": "Its flat form's atoms differ in height by 1.1 Å, so that form isn't a level layer. Its own record lists doubts.", "r²SCAN+rVV10": 0.91, "PBEsol": 1.08, "rev-vdW-DF2": 1.05}], "agreement": {"margin": 0.05, "all methods": {"on_each_member's_sign": {"agree": 5, "disagree": 0}, "on_each_pair's_order": {"agree": 7, "disagree": 1, "too_close_to_tell": 2}}, "PBEsol against r²SCAN+rVV10": {"on_each_member's_sign": {"agree": 5, "disagree": 0}, "on_each_pair's_order": {"agree": 8, "disagree": 0, "too_close_to_tell": 2}, "mean_difference": 0.08, "mean_absolute_difference_as_percent_of_the_mean_size": 12.7, "mean_absolute_difference_in_changes_between_members_as_percent_of_their_mean_size": 33.1}, "rev-vdW-DF2 against r²SCAN+rVV10": {"on_each_member's_sign": {"agree": 5, "disagree": 0}, "on_each_pair's_order": {"agree": 7, "disagree": 1, "too_close_to_tell": 2}, "mean_difference": -0.02, "mean_absolute_difference_as_percent_of_the_mean_size": 13.8, "mean_absolute_difference_in_changes_between_members_as_percent_of_their_mean_size": 54.1}}}, {"quantity": "energy per atom over the bulk metal, in eV", "methods_and_checks": ["Slab DFT in our DFT code, on the lowest flat and heaped clusters that a search with learned potentials and DFT found. Each semilocal method relaxed those, and any hybrid's or VASP's values are single points. A positive binding is a gain. One that breaks or much stretches a bond of the slab counts as reacted, and is used only where no other was found, or where most clusters react. A cluster is heaped if an atom sits on top of others, or stands over 1.2 Å above one and clearly further from the slab, so an upright one counts. Any other is called flat, and can be tilted, puckered or even three-dimensional. Either may be a saddle. This method missed our own marks against measurements. In r²SCAN+rVV10, dimers' binding on metals had a median error of 47% (0.09 eV; always guessing the measured median gives 34%), too strong in 6 of 14, with the right sign in 10 of 11 changes over 0.1 eV. Lone atoms' binding, nearly all on metals, had a median error of 26% (0.53 eV; always guessing the measured median gives 15%), too strong in 21 of 26, with the right sign in 48 of 62 changes over 0.1 eV. Whether the flat cluster of six is the lower gave the observed wetting in 50 of 59 pairs, and wrongly said 'wets' in 9 and 'does not wet' in 0, while guessing that metals alone are wetted gets 50. No nitride, silica or passivated face was among these. The search can miss a form's lowest cluster, and the slab, its mesh or a sheet's cell can be too small. A search of twice the effort from another seed, on 25 random pairs whose surface mostly stays intact, ended over 0.1 eV lower for 8 of 129 structures and as much higher for 1 (by at most 1.2 eV, or 11% of that one's binding against free atoms). It found 6 forms that the first hadn't, and missed 3. With a denser mesh (and a metal one layer thicker) or a wider sheet, the binding per atom of 12 clusters of four against free atoms moved by at most 0.09 eV (2%). Heaped less flat moved by at most 0.11 eV (10% of its mean size), but for one case whose new search missed the lowest heap, by 2.0 eV."], "members": [{"member": "2 atoms", "note": "Its own record lists doubts.", "r²SCAN+rVV10": 1.21, "PBEsol": 1.25, "rev-vdW-DF2": 1.12}, {"member": "3 atoms", "note": "Its own record lists doubts.", "r²SCAN+rVV10": 1.0, "PBEsol": 1.07, "rev-vdW-DF2": 0.9}, {"member": "4 atoms", "note": "Its own record lists doubts.", "r²SCAN+rVV10": 0.87, "PBEsol": 0.92, "rev-vdW-DF2": 0.76}, {"member": "5 atoms", "note": "Its flat form's atoms differ in height by 1.1 Å, so that form isn't a level layer. Its own record lists doubts.", "r²SCAN+rVV10": 0.77, "PBEsol": 0.84, "rev-vdW-DF2": 0.71}, {"member": "6 atoms", "note": "Its flat form's atoms differ in height by 1.1 Å, so that form isn't a level layer. Its own record lists doubts.", "r²SCAN+rVV10": 0.71, "PBEsol": 0.76, "rev-vdW-DF2": 0.61}], "agreement": {"margin": 0.04, "all methods": {"on_each_member's_sign": {"agree": 5, "disagree": 0}, "on_each_pair's_order": {"agree": 10, "disagree": 0}}, "PBEsol against r²SCAN+rVV10": {"on_each_member's_sign": {"agree": 5, "disagree": 0}, "on_each_pair's_order": {"agree": 10, "disagree": 0}, "mean_difference": 0.056, "mean_absolute_difference_as_percent_of_the_mean_size": 6.1, "mean_absolute_difference_in_changes_between_members_as_percent_of_their_mean_size": 6.5}, "rev-vdW-DF2 against r²SCAN+rVV10": {"on_each_member's_sign": {"agree": 5, "disagree": 0}, "on_each_pair's_order": {"agree": 10, "disagree": 0}, "mean_difference": -0.092, "mean_absolute_difference_as_percent_of_the_mean_size": 10.1, "mean_absolute_difference_in_changes_between_members_as_percent_of_their_mean_size": 8.9}}}]}